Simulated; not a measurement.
{"series": "Diffusion of V along interfaces of Cu (fcc)", "what_changes": "the liner or cap", "about": "These values are gathered from the members' own records, and the series may have further members that aren't given here. A pair of members is compared in the methods that have both. The methods disagree on it if two put it in opposite orders, each by more than any stated margin, and it's otherwise too close to tell if one is within that margin. Signs are counted likewise. A percentage is null where the mean size is within the margin. Agreement between methods doesn't show that they're right.", "quantities": [{"quantity": "activation energy in the easiest direction, in eV", "methods_and_checks": ["r²SCAN forms and saddles in the DFT code, from a learned potential's search, with the other methods as single points on those structures, scaled to their own lattices. They're at 0 K, with one defect in a small periodic cell. Each activation energy counts from the lowest state in its own cell, so an interface that binds the mover can have a higher one than the crystal and still carry more. H, B, C, N and O were made to travel only as interstitials. Guests weren't tried inside the liner or cap. This sort missed its lab check, of activation energies along wires' interfaces. Differences between liners or caps were off by 0.39 eV, or 128% of their measured size. Real liners and caps are often amorphous, and ours are crystals."], "members": [{"member": "coincidence interface of Cu(111) with N-terminated TiN(111)", "note": "For V on a site, at the interface: in its lowest form the two sides have sheared by 0.5 Å, which one defect couldn't do to a wide interface, so its energy depends on the cell's coverage. For V in place of Cu, with one Cu vacancy, at the interface: in its lowest form the two sides have sheared by 0.5 Å, which one defect couldn't do to a wide interface, so its energy depends on the cell's coverage. For V in place of Cu, with one Cu vacancy, at the interface: its highest hop along [-101] moves 11 atoms at once, by 14.4 Å in all, in a cell only 8.8 Å wide, so its barrier may depend on that width.", "r²SCAN": 1.84, "PBEsol": 2.48, "RPBE": 2.11}, {"member": "coincidence interface of Cu(111) with N-terminated WC-type TaN(0001)", "note": "For V on a site, at the interface: in its lowest form the two sides have sheared by 0.4 Å, which one defect couldn't do to a wide interface, so its energy depends on the cell's coverage. ", "r²SCAN": 2.15, "PBEsol": 2.55, "RPBE": 2.33}, {"member": "coincidence interface of Cu(111) with Si-terminated 3C-SiC(111)", "r²SCAN": 2.58, "PBEsol": 2.67, "RPBE": 2.31}, {"member": "coincidence interface of Cu(111) with Ta-terminated WC-type TaN(0001)", "r²SCAN": 1.27, "PBEsol": 1.47, "RPBE": 1.12}, {"member": "coincidence interface of Cu(111) with Ti-terminated TiN(111)", "note": "For V as an interstitial, or on a site beside an interstitial Cu atom, at the interface: in this narrow cell its displaced atoms can form a row that closes on its own image, which is no lone defect. Such forms were set aside, with the hops whose proposed paths pass them, though one such form lies 2.27 eV lower in r²SCAN, at the relaxations' settings. For V as an interstitial, or on a site beside an interstitial Cu atom, at the interface: the host can rebuild around it into a structure that is 2.05 eV lower in r²SCAN, at the relaxations' settings. That was set aside, so its forms here are only metastable, and a route through rebuilt ones might have a lower top.", "r²SCAN": 1.54, "PBEsol": 1.8, "RPBE": 1.48}, {"member": "coincidence interface of Cu(111) with bcc Ta(110)", "note": "For V in place of Cu, with one Cu vacancy, at the interface: at its highest point in either direction the two sides have sheared by 0.4 Å, which one defect couldn't do to a wide interface, so that barrier may depend on the cell's width.", "r²SCAN": 1.78, "PBEsol": 1.85, "RPBE": 1.61}, {"member": "coincidence interface of Cu(111) with β-Si3N4(0001)", "r²SCAN": 1.52, "PBEsol": 1.89, "RPBE": 1.49}], "agreement": {"margin": 0.05, "all methods": {"on_each_member's_sign": {"agree": 7, "disagree": 0}, "on_each_pair's_order": {"agree": 17, "disagree": 0, "too_close_to_tell": 4}}, "PBEsol against r²SCAN": {"on_each_member's_sign": {"agree": 7, "disagree": 0}, "on_each_pair's_order": {"agree": 18, "disagree": 0, "too_close_to_tell": 3}, "mean_difference": 0.29, "mean_absolute_difference_as_percent_of_the_mean_size": 16.0, "mean_absolute_difference_in_changes_between_members_as_percent_of_their_mean_size": 45.5}, "RPBE against r²SCAN": {"on_each_member's_sign": {"agree": 7, "disagree": 0}, "on_each_pair's_order": {"agree": 19, "disagree": 0, "too_close_to_tell": 2}, "mean_difference": -0.0329, "mean_absolute_difference_as_percent_of_the_mean_size": 8.9, "mean_absolute_difference_in_changes_between_members_as_percent_of_their_mean_size": 44.4}}}, {"quantity": "segregation energy of the lowest state, in eV (negative where it's bound)", "methods_and_checks": ["r²SCAN forms and saddles in the DFT code, from a learned potential's search, with the other methods as single points on those structures, scaled to their own lattices. They're at 0 K, with one defect in a small periodic cell. Each activation energy counts from the lowest state in its own cell, so an interface that binds the mover can have a higher one than the crystal and still carry more. H, B, C, N and O were made to travel only as interstitials. Guests weren't tried inside the liner or cap. This sort missed its lab check, of activation energies along wires' interfaces. Differences between liners or caps were off by 0.39 eV, or 128% of their measured size. Real liners and caps are often amorphous, and ours are crystals."], "members": [{"member": "coincidence interface of Cu(111) with N-terminated TiN(111)", "note": "For V on a site, at the interface: in its lowest form the two sides have sheared by 0.5 Å, which one defect couldn't do to a wide interface, so its energy depends on the cell's coverage. For V in place of Cu, with one Cu vacancy, at the interface: in its lowest form the two sides have sheared by 0.5 Å, which one defect couldn't do to a wide interface, so its energy depends on the cell's coverage. For V in place of Cu, with one Cu vacancy, at the interface: its highest hop along [-101] moves 11 atoms at once, by 14.4 Å in all, in a cell only 8.8 Å wide, so its barrier may depend on that width.", "r²SCAN": -2.06, "PBEsol": -2.48, "RPBE": -2.42}, {"member": "coincidence interface of Cu(111) with N-terminated WC-type TaN(0001)", "note": "For V on a site, at the interface: in its lowest form the two sides have sheared by 0.4 Å, which one defect couldn't do to a wide interface, so its energy depends on the cell's coverage. ", "r²SCAN": -2.68, "PBEsol": -2.87, "RPBE": -2.83}, {"member": "coincidence interface of Cu(111) with Si-terminated 3C-SiC(111)", "r²SCAN": -0.91, "PBEsol": -0.91, "RPBE": -0.83}, {"member": "coincidence interface of Cu(111) with Ta-terminated WC-type TaN(0001)", "r²SCAN": -0.5, "RPBE": -0.51}, {"member": "coincidence interface of Cu(111) with Ti-terminated TiN(111)", "note": "For V as an interstitial, or on a site beside an interstitial Cu atom, at the interface: in this narrow cell its displaced atoms can form a row that closes on its own image, which is no lone defect. Such forms were set aside, with the hops whose proposed paths pass them, though one such form lies 2.27 eV lower in r²SCAN, at the relaxations' settings. For V as an interstitial, or on a site beside an interstitial Cu atom, at the interface: the host can rebuild around it into a structure that is 2.05 eV lower in r²SCAN, at the relaxations' settings. That was set aside, so its forms here are only metastable, and a route through rebuilt ones might have a lower top.", "r²SCAN": -0.43, "PBEsol": -0.42, "RPBE": -0.37}, {"member": "coincidence interface of Cu(111) with bcc Ta(110)", "note": "For V in place of Cu, with one Cu vacancy, at the interface: at its highest point in either direction the two sides have sheared by 0.4 Å, which one defect couldn't do to a wide interface, so that barrier may depend on the cell's width.", "r²SCAN": -0.48, "RPBE": -0.48}, {"member": "coincidence interface of Cu(111) with β-Si3N4(0001)", "r²SCAN": -0.75, "PBEsol": -0.68, "RPBE": -0.75}]}, {"quantity": "activation energy in the easiest direction less the perfect crystal's, in eV", "methods_and_checks": ["r²SCAN forms and saddles in the DFT code, from a learned potential's search, with the other methods as single points on those structures, scaled to their own lattices. They're at 0 K, with one defect in a small periodic cell. Each activation energy counts from the lowest state in its own cell, so an interface that binds the mover can have a higher one than the crystal and still carry more. H, B, C, N and O were made to travel only as interstitials. Guests weren't tried inside the liner or cap. This sort missed its lab check, of activation energies along wires' interfaces. Differences between liners or caps were off by 0.39 eV, or 128% of their measured size. Real liners and caps are often amorphous, and ours are crystals."], "members": [{"member": "coincidence interface of Cu(111) with N-terminated TiN(111)", "note": "For V on a site, at the interface: in its lowest form the two sides have sheared by 0.5 Å, which one defect couldn't do to a wide interface, so its energy depends on the cell's coverage. For V in place of Cu, with one Cu vacancy, at the interface: in its lowest form the two sides have sheared by 0.5 Å, which one defect couldn't do to a wide interface, so its energy depends on the cell's coverage. For V in place of Cu, with one Cu vacancy, at the interface: its highest hop along [-101] moves 11 atoms at once, by 14.4 Å in all, in a cell only 8.8 Å wide, so its barrier may depend on that width.", "r²SCAN": -0.06, "PBEsol": 0.44, "RPBE": 0.45}, {"member": "coincidence interface of Cu(111) with N-terminated WC-type TaN(0001)", "note": "For V on a site, at the interface: in its lowest form the two sides have sheared by 0.4 Å, which one defect couldn't do to a wide interface, so its energy depends on the cell's coverage. ", "r²SCAN": 0.24, "PBEsol": 0.51, "RPBE": 0.67}, {"member": "coincidence interface of Cu(111) with Si-terminated 3C-SiC(111)", "r²SCAN": 0.67, "RPBE": 0.65}, {"member": "coincidence interface of Cu(111) with Ta-terminated WC-type TaN(0001)"}, {"member": "coincidence interface of Cu(111) with Ti-terminated TiN(111)", "note": "For V as an interstitial, or on a site beside an interstitial Cu atom, at the interface: in this narrow cell its displaced atoms can form a row that closes on its own image, which is no lone defect. Such forms were set aside, with the hops whose proposed paths pass them, though one such form lies 2.27 eV lower in r²SCAN, at the relaxations' settings. For V as an interstitial, or on a site beside an interstitial Cu atom, at the interface: the host can rebuild around it into a structure that is 2.05 eV lower in r²SCAN, at the relaxations' settings. That was set aside, so its forms here are only metastable, and a route through rebuilt ones might have a lower top.", "r²SCAN": -0.37, "PBEsol": -0.23, "RPBE": -0.18}, {"member": "coincidence interface of Cu(111) with bcc Ta(110)", "note": "For V in place of Cu, with one Cu vacancy, at the interface: at its highest point in either direction the two sides have sheared by 0.4 Å, which one defect couldn't do to a wide interface, so that barrier may depend on the cell's width.", "r²SCAN": -0.13, "PBEsol": -0.18, "RPBE": -0.04}, {"member": "coincidence interface of Cu(111) with β-Si3N4(0001)", "r²SCAN": -0.39, "PBEsol": -0.15, "RPBE": -0.17}]}, {"quantity": "activation energy of that mover's dilute flux in the easiest direction less the perfect crystal's, in eV (with the segregation energy counted)", "methods_and_checks": ["r²SCAN forms and saddles in the DFT code, from a learned potential's search, with the other methods as single points on those structures, scaled to their own lattices. They're at 0 K, with one defect in a small periodic cell. Each activation energy counts from the lowest state in its own cell, so an interface that binds the mover can have a higher one than the crystal and still carry more. H, B, C, N and O were made to travel only as interstitials. Guests weren't tried inside the liner or cap. This sort missed its lab check, of activation energies along wires' interfaces. Differences between liners or caps were off by 0.39 eV, or 128% of their measured size. Real liners and caps are often amorphous, and ours are crystals."], "members": [{"member": "coincidence interface of Cu(111) with N-terminated TiN(111)", "note": "For V on a site, at the interface: in its lowest form the two sides have sheared by 0.5 Å, which one defect couldn't do to a wide interface, so its energy depends on the cell's coverage. For V in place of Cu, with one Cu vacancy, at the interface: in its lowest form the two sides have sheared by 0.5 Å, which one defect couldn't do to a wide interface, so its energy depends on the cell's coverage. For V in place of Cu, with one Cu vacancy, at the interface: its highest hop along [-101] moves 11 atoms at once, by 14.4 Å in all, in a cell only 8.8 Å wide, so its barrier may depend on that width.", "r²SCAN": -2.12, "PBEsol": -2.04, "RPBE": -1.97}, {"member": "coincidence interface of Cu(111) with N-terminated WC-type TaN(0001)", "note": "For V on a site, at the interface: in its lowest form the two sides have sheared by 0.4 Å, which one defect couldn't do to a wide interface, so its energy depends on the cell's coverage. ", "r²SCAN": -2.44, "PBEsol": -2.36, "RPBE": -2.16}, {"member": "coincidence interface of Cu(111) with Si-terminated 3C-SiC(111)", "r²SCAN": -0.24, "PBEsol": -0.28, "RPBE": -0.17}, {"member": "coincidence interface of Cu(111) with Ta-terminated WC-type TaN(0001)", "r²SCAN": -1.14, "PBEsol": -1.13, "RPBE": -1.06}, {"member": "coincidence interface of Cu(111) with Ti-terminated TiN(111)", "note": "For V as an interstitial, or on a site beside an interstitial Cu atom, at the interface: in this narrow cell its displaced atoms can form a row that closes on its own image, which is no lone defect. Such forms were set aside, with the hops whose proposed paths pass them, though one such form lies 2.27 eV lower in r²SCAN, at the relaxations' settings. For V as an interstitial, or on a site beside an interstitial Cu atom, at the interface: the host can rebuild around it into a structure that is 2.05 eV lower in r²SCAN, at the relaxations' settings. That was set aside, so its forms here are only metastable, and a route through rebuilt ones might have a lower top.", "r²SCAN": -0.79, "PBEsol": -0.65, "RPBE": -0.55}, {"member": "coincidence interface of Cu(111) with bcc Ta(110)", "note": "For V in place of Cu, with one Cu vacancy, at the interface: at its highest point in either direction the two sides have sheared by 0.4 Å, which one defect couldn't do to a wide interface, so that barrier may depend on the cell's width.", "r²SCAN": -0.6, "PBEsol": -0.73, "RPBE": -0.53}, {"member": "coincidence interface of Cu(111) with β-Si3N4(0001)", "r²SCAN": -1.14, "PBEsol": -0.83, "RPBE": -0.92}], "agreement": {"margin": 0.05, "all methods": {"on_each_member's_sign": {"agree": 7, "disagree": 0}, "on_each_pair's_order": {"agree": 19, "disagree": 1, "too_close_to_tell": 1}}, "PBEsol against r²SCAN": {"on_each_member's_sign": {"agree": 7, "disagree": 0}, "on_each_pair's_order": {"agree": 19, "disagree": 1, "too_close_to_tell": 1}, "mean_difference": 0.0643, "mean_absolute_difference_as_percent_of_the_mean_size": 9.3, "mean_absolute_difference_in_changes_between_members_as_percent_of_their_mean_size": 17.5}, "RPBE against r²SCAN": {"on_each_member's_sign": {"agree": 7, "disagree": 0}, "on_each_pair's_order": {"agree": 19, "disagree": 0, "too_close_to_tell": 2}, "mean_difference": 0.159, "mean_absolute_difference_as_percent_of_the_mean_size": 13.1, "mean_absolute_difference_in_changes_between_members_as_percent_of_their_mean_size": 11.1}}}]}